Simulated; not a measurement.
{"property": "segregation of a dopant, solute or vacancy to a planar fault", "host": "BN", "host_structure": "zinc-blende", "fault": "coherent twin boundary on (1 1 1)", "guest": "Ge on a site of B, at a charge of +1", "series": ["Guests on sites of B at the coherent twin boundary on (1 1 1) in zinc-blende BN"], "definition": "A segregation energy is that of the cell with the guest at a site, less that with it at the reference, 7.6 Å from the fault's middle. A negative one means that the fault binds the guest. The twin is a rotated one, which keeps the crystal's polarity. The cell has a uniform background of opposite charge, and no free carriers. The record is for this charge alone, which needn't be the stable one. The fault is polar: in r²SCAN an electron's potential energy steps by +0.04 eV across it, as the height rises towards the cation face. So a positive guest lies 0.040 eV higher anywhere below the fault, until free carriers screen the step. Its energies are shifted to count from the crystal on the other side, with the repeated cell's own field taken out. Every method takes r²SCAN's step, so they agree more than they otherwise would.", "method": "r²SCAN, with plane waves and PAW, in a fixed periodic cell of 384 sites, in which the faults lie 17 Å apart and the guest 8.8 Å from its images. The learned potential PET-MAD, which knows no charge, relaxed 24 starts, with the guest or its neighbours pushed off each site. r²SCAN relaxed every atom, from each ideal site, shaken and without symmetry. The plane waves faded out smoothly about a cutoff of 510 eV, with Gaussian smearing of 0.01 eV, and energies are taken to zero width. The k-mesh was 3×3×1, shifted off Γ. The DFT code's search for lower electronic states ran on each final structure, and included magnetic ones. HSE06 and PBEsol repeated the main sites as single points on r²SCAN's structures, at 480 and 480 eV. The structures were scaled by 0.999 for PBEsol, which brings the pure host to that functional's own volume. There is no spin–orbit coupling, and no vibration or temperature. Neighbours are listed out to 1.91 Å, or to 1.22 times the nearest one's distance if that is more.", "known_errors": "No segregation energy has been checked against a measurement. Wider or longer cells moved ten guests' energies by 0.003 eV (3%) on average, and at most by 0.019. A search with about three times the starts, and harder shakes, changed one of 32 cases drawn at random by over 0.01 eV: an interstitial H, by 0.08. None of those guests had a lone pair.", "segregation_energy_on_the_site_nearest_the_fault's_middle_eV": {"r2SCAN": -0.1, "HSE06": -0.093, "PBEsol": -0.097}, "agreement": "The methods agree on the sign. They span 0.007, or 7% of their mean size.", "lowest_site_near_the_fault": {"height_ang": 1.31, "segregation_energy_eV": {"r2SCAN": -0.14, "HSE06": -0.137, "PBEsol": -0.129}}, "sites": [{"height_ang": -0.79, "segregation_energy_eV": {"r2SCAN": -0.1, "HSE06": -0.093, "PBEsol": -0.097}, "r2SCAN": {"without_the_guest": {"stacking": "hexagonal", "neighbours_ang": "3 N at 1.564, 1 N at 1.576", "bader_charge_e": 2.26}, "neighbours_ang": "4 N at 1.759", "move_off_the_site_ang": 0.02, "bader_charge_e": 2.19, "gap_on_a_mesh_that_misses_the_band_edges_eV": 4.57}}, {"height_ang": 1.31, "segregation_energy_eV": {"r2SCAN": -0.14, "HSE06": -0.137, "PBEsol": -0.129}, "r2SCAN": {"without_the_guest": {"stacking": "cubic", "neighbours_ang": "4 N at 1.564", "bader_charge_e": 2.27}, "neighbours_ang": "4 N at 1.759", "move_off_the_site_ang": 0.0, "bader_charge_e": 2.22, "gap_on_a_mesh_that_misses_the_band_edges_eV": 4.68}}, {"height_ang": -2.88, "segregation_energy_eV": {"r2SCAN": 0.052}, "r2SCAN": {"without_the_guest": {"stacking": "cubic", "neighbours_ang": "4 N at 1.563", "bader_charge_e": 2.26}, "neighbours_ang": "4 N at 1.755", "move_off_the_site_ang": 0.01, "bader_charge_e": 2.2, "gap_on_a_mesh_that_misses_the_band_edges_eV": 4.4}}, {"height_ang": 3.39, "segregation_energy_eV": {"r2SCAN": -0.008}, "r2SCAN": {"without_the_guest": {"stacking": "cubic", "neighbours_ang": "4 N at 1.563", "bader_charge_e": 2.26}, "neighbours_ang": "4 N at 1.756", "move_off_the_site_ang": 0.01, "bader_charge_e": 2.2, "gap_on_a_mesh_that_misses_the_band_edges_eV": 4.44}}, {"height_ang": -7.04, "segregation_energy_eV": {"r2SCAN": 0.04}, "r2SCAN": {"without_the_guest": {"stacking": "cubic", "neighbours_ang": "4 N at 1.563", "bader_charge_e": 2.26}, "neighbours_ang": "4 N at 1.756", "move_off_the_site_ang": 0.02, "bader_charge_e": 2.2, "gap_on_a_mesh_that_misses_the_band_edges_eV": 4.31}}, {"height_ang": 7.56, "role": "the reference", "stands_at_eV": 0.0, "r2SCAN": {"without_the_guest": {"stacking": "cubic", "neighbours_ang": "4 N at 1.563", "bader_charge_e": 2.26}, "neighbours_ang": "4 N at 1.756", "move_off_the_site_ang": 0.02, "bader_charge_e": 2.2, "gap_on_a_mesh_that_misses_the_band_edges_eV": 4.31}}], "clean_fault_r2SCAN": {"energy_mJ_per_m2": 93.8, "expansion_along_the_normal_ang": 0.019, "volume_for_each_site_ang3": 5.89}, "perfect_crystal_r2SCAN": {"space_group": "F-43m (216)", "unstrained_cell_to_which_the_indices_refer": {"a_ang": 3.61, "b_ang": 3.61, "c_ang": 3.61, "alpha": 90.0, "beta": 90.0, "gamma": 90.0}, "bulk_modulus_at_fixed_shape_and_sites_GPa": 391, "unstrained_gap_eV": 5.0}, "structures_r2SCAN": {"about": "The atoms are those nearest the guest, in Å from it, with z along the fault's normal.", "cell_ang": [[7.657, -4.421, 0.0], [0.0, 8.842, 0.0], [0.0, 0.0, 33.382]], "at_a_height_of_-0.79_ang": ["Ge 0.000 0.000 0.000", "N -1.431 0.826 -0.603", "N 0.000 -1.652 -0.603", "N 1.431 0.826 -0.603", "N 0.000 0.000 1.760", "B 1.317 2.260 -0.014", "B 2.616 0.011 -0.014", "B -1.299 -2.271 -0.014", "B 1.298 -2.271 -0.014", "B -2.616 0.011 -0.014", "B -1.317 2.260 -0.014", "B -1.308 0.755 2.159", "B 0.000 -1.510 2.159", "B 1.308 0.755 2.159", "B -1.312 0.758 -2.165", "B 0.000 -1.515 -2.165", "B 1.312 0.758 -2.165"], "at_the_reference": ["Ge 0.000 0.000 0.000", "N 1.431 0.826 -0.593", "N 0.000 -1.653 -0.593", "N -1.431 0.826 -0.593", "N 0.000 0.000 1.757", "B 1.314 2.263 -0.006", "B 2.616 0.006 -0.006", "B -1.303 -2.269 -0.006", "B 1.303 -2.269 -0.006", "B -2.616 0.006 -0.006", "B -1.314 2.263 -0.006", "B -1.307 -0.754 2.151", "B 1.307 -0.754 2.151", "B 0.000 1.509 2.151", "B 1.313 0.758 -2.154", "B 0.000 -1.516 -2.154", "B -1.313 0.758 -2.154"]}, "run_times": ["r²SCAN relaxation of the perfect crystal, in the DFT code (2 atoms): 6 s on 8 vCPUs (AMD EPYC).", "r²SCAN relaxation of a fault, with single points of it and of the perfect crystal, in the DFT code, 2 runs (32 to 68 atoms): 139 to 460 s each on 16 vCPUs (Intel Xeon).", "a search of a guest's sites and forms on the learned potential PET-MAD (384 atoms): 438 s on 16 vCPUs (AMD EPYC).", "r²SCAN runs of the wide cell without a guest, in the DFT code, 2 runs (384 atoms): 36 to 224 s each on 16 vCPUs (AMD EPYC, Intel Xeon).", "r²SCAN relaxation and single point of a guest at one site, in the DFT code, 6 runs (384 atoms): 443 to 1,083 s each on 16 vCPUs (AMD EPYC, Intel Xeon).", "HSE06 single points on r²SCAN's structures, in the DFT code (384 atoms): 8,235 s on 32 vCPUs (Intel Xeon).", "PBEsol search for the perfect crystal's volume, in the DFT code (2 atoms): 4 s on 8 vCPUs (AMD EPYC).", "PBEsol single points on r²SCAN's structures, in the DFT code, 3 runs (384 atoms): 267 to 401 s each on 16 vCPUs (AMD EPYC, Intel Xeon)."]}